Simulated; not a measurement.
{"formula": "Fr2NaGdBr6", "space_group": "Fm-3m", "property": "magnetocrystalline anisotropy and orbital moments", "method": {"name": "r²SCAN with spin–orbit coupling, by second variation with a local stand-in for r²SCAN's exchange–correlation kernel in the spins' response", "program": "dft", "known_error": "We haven't tested its orbital moments against measurements."}, "notes": ["These values belong to the calculated collinear order, which may well not be the real one, and another order would have others.", "The crystal and its order are cubic, so to second order in the coupling no direction is favoured. The fourth-order constant that is left isn't calculated.", "Orbital moments are means over a site's atoms, within atomic spheres, in second variation, and positive where parallel to the atom's spin.", "The finest k-mesh has 27 points, with 197 empty bands and a smearing of 0.05 eV.", "The remaining notes are on the crystal's structure and ground state.", "Nearly all the compounds of Fr from which the hull is built are copies of like elements' compounds, so a missing competing phase is likelier than usual.", "The gap of a halide in r²SCAN+rVV10 is typically 25 to 35% too narrow, by our tests.", "With spin–orbit coupling a gap in r²SCAN+rVV10 is usually too narrow, so it needn't be nearer the real one than the gap without.", "r²SCAN+rVV10 can choose the wrong magnetic order, or give one to a crystal that really has none."], "caution": "The crystal's structure or ground state is in some doubt; see the notes after the results.", "values": {"anisotropy_constant_MJ_per_m3": null, "spin_magnetisation_T": 0.23, "orbital_moments_μB": {"spins along a": {"Gd": 0.016}}}, "structure": {"cell": {"a": 11.306}, "sites": [["Fr", "8c", 0.25, 0.25, 0.25], ["Na", "4a", 0, 0, 0], ["Gd", "4b", 0.5, 0.5, 0.5], ["Br", "24e", 0.2525, 0, 0]], "relaxed_in": "r²SCAN+rVV10", "starting_structure": "a guess, made by putting other elements into another crystal's structure, with its cell estimated from like compounds, by learned potentials and a fit to DFT's volumes"}, "ground_state": {"method": "r²SCAN+rVV10", "program": "dft", "energy_above_hull_meV_per_atom": 0, "magnetic_order": "ferromagnetic", "kind_of_order_is_decided_in_this_method": false}, "notes_on_the_results": {"notes": ["Spin–orbit coupling is added to the collinear state by second variation. In r²SCAN the spin moments within atomic spheres are Gd 6.96 μB. Without spin–orbit coupling, and on a rough k-mesh, the gap is about 3.6 eV.", "The remaining notes are on the crystal's structure and ground state.", "The magnetic order is undecided, since the lowest states are too close to rank with confidence. The spins lie 8.0 Å or more apart and hardly couple, so they would be paramagnetic at all but the lowest temperatures."]}, "run_times": {"this_property": ["r²SCAN single point with force-theorem magnetic anisotropy (10 atoms, 3×3×3 k-mesh, spin-polarised): 96 s on 4 vCPUs (Intel Xeon)."]}}